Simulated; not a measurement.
{"series": "Pairs of Te on a site of P with a defect on a site of Ga in zinc-blende GaP, at the charge 0", "what_changes": "the partner", "about": "These values are gathered from the members' own records, and the series may have further members that aren't given here. A pair of members is compared in the methods that have both. The methods disagree on it if two put it in opposite orders, each by more than any stated margin, and it's otherwise too close to tell if one is within that margin. Signs are counted likewise. A percentage is null where the mean size is within the margin. Agreement between methods doesn't show that they're right.", "quantities": [{"quantity": "the relaxation volume, in Å³", "methods_and_checks": ["Plane-wave PAW DFT, from supercells' stresses, with each method on its own lattice. Against measurements, and as a share of their mean size, HSE06 missed the volumes of 12 dopants in Si, Ge, GaAs and diamond by 20% on average, the pressure shifts of 16 levels in Si, Ge, GaAs and InP by 19%, and the traceless dipoles of 6 defects in Si and diamond by 26%, with every clear sign right. Most of those levels' shifts are largely the band's own. No other host was checked, and so no oxide or nitride."], "members": [{"member": "Cd on a site of Ga", "HSE06": 23.3, "DD-r²SCAN": 23.4, "r²SCAN": 23.7}, {"member": "Mg on a site of Ga", "HSE06": 21.1, "DD-r²SCAN": 21.3, "r²SCAN": 21.6}, {"member": "Si on a site of Ga", "HSE06": 12.0, "DD-r²SCAN": 12.7, "r²SCAN": 13.0}, {"member": "Zn on a site of Ga", "HSE06": 14.4, "DD-r²SCAN": 14.1, "r²SCAN": 14.1}, {"member": "a vacancy of Ga", "HSE06": 4.0, "DD-r²SCAN": 4.4, "r²SCAN": 2.6}], "agreement": {"margin": 0.7, "all methods": {"on_each_member's_sign": {"agree": 5, "disagree": 0}, "on_each_pair's_order": {"agree": 10, "disagree": 0}}, "DD-r²SCAN against HSE06": {"on_each_member's_sign": {"agree": 5, "disagree": 0}, "on_each_pair's_order": {"agree": 10, "disagree": 0}, "mean_difference": 0.22, "mean_absolute_difference_as_percent_of_the_mean_size": 2.3, "mean_absolute_difference_in_changes_between_members_as_percent_of_their_mean_size": 4.8}, "r²SCAN against HSE06": {"on_each_member's_sign": {"agree": 5, "disagree": 0}, "on_each_pair's_order": {"agree": 10, "disagree": 0}, "mean_difference": 0.04, "mean_absolute_difference_as_percent_of_the_mean_size": 4.8, "mean_absolute_difference_in_changes_between_members_as_percent_of_their_mean_size": 11.7}}}]}